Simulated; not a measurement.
{"formula": "BiPd2Se3", "space_group": "P-3m1", "property": "Bader charges", "method": {"name": "r²SCAN, with Bader's analysis of the density", "program": "our DFT code", "known_error": "In our tests on over 100 crystals, our DFT code's and VASP's mean charges of an element differed by 0.01 e in the median, and by about 0.3 e at most, in perchlorates, where our DFT code's match a calculation with all the electrons."}, "notes": ["Sites are numbered by element in the order of the structure's list, and are given only where an element's atoms differ by 0.05 e or more.", "A Bader charge is not an oxidation state: in a salt it's usually smaller, and in an alloy it also counts how the atoms share the space.", "Our own script averages the atoms' charges, and gives any maximum of the density on a bond between two like atoms of a non-metal or metalloid to those atoms.", "Electrons between the atoms, as in an electride, count as an atom's unless the density has a maximum there.", "The values leave out spin–orbit coupling."], "structure": {"cell": {"a": 7.717, "c": 5.196}, "sites": [["Bi", "2d", "1/3", "2/3", 0.3674], ["Pd", "1a", 0, 0, 0], ["Pd", "3e", 0.5, 0, 0], ["Se", "6i", 0.1755, 0.8245, 0.7622]], "relaxed_in": "r²SCAN", "starting_structure": "a guess, made by putting other elements into a known structure and scaling its cell"}, "values": {"mean_charges_e": {"Bi": 0.81, "Pd": 0.1, "Se": -0.33}, "charges_of_unlike_sites_e": {"Pd1": 0.23, "Pd2": 0.05}, "mean_basin_volumes_Å3": {"Bi": 25.3, "Pd": 17.9, "Se": 24.3}}, "ground_state": {"method": "r²SCAN", "program": "our DFT code", "energy_above_hull_meV_per_atom": 59, "magnetic_order": "none"}, "run_times": {"this_property": ["Our DFT code, r²SCAN single point with Bader charges (12 atoms, 480 k-points): 20 s on 16 vCPUs (Intel Xeon)."]}}